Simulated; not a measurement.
{"reaction": "Ru(EtCp)(dmpd) + H → Ru(cyclo[C(CHCH3)CHCHCHCH])(dmpd) + H2", "what": "Abstraction in the gas: H takes H from C.", "abbreviations": {"dmpd": "2,4-dimethylpentadienyl, C7H11", "EtCp": "ethylcyclopentadienyl, C7H9"}, "about": "One reaction of two uncharged molecules in the gas. The first is a precursor for atomic layer or chemical vapour deposition, a fragment of one or the product of its earlier exchanges, and the other a co-reactant, etchant, by-product or radical that it may meet. Such reactions run where doses overlap, and are only analogues of those on a surface. The reaction was listed by rule, so the same pair may react faster in another way, and its molecules may never have been made. Each is taken as a monomer, though some, such as BH3 and many of Al's, dimerise. Formulas show which atoms are joined, and no multiple bonds.", "method": {"program": "PySCF 2.15.1, in Gaussian basis sets with density fitting. Elements beyond Kr have scalar-relativistic core potentials, and lighter ones no relativity.", "search": "The learned potential OrbMol-v2 searched each molecule's shapes, conformers and spins. It sought the path from random guesses with the bonds half made, and by drawing the free molecules together, and followed each saddle down on both sides. Isomers of one complex are taken to interconvert freely.", "structures": "The lowest few forms of each molecule and the lowest path's saddles were relaxed in ωB97X-D3(BJ), in def2-TZVP with def2-SVP on C and H. So were that path's intermediates, and the reactants' complex and the deepest one where the potential binds them by over 34 kJ/mol, in one whole spin. That functional also gave the harmonic vibrations (by finite differences), the dipoles, the Mayer bond orders and the Hirshfeld charges, whose free atoms are spherical, spin-restricted Hartree–Fock ones.", "energies": "Single points on those structures in def2-TZVPD, with no counterpoise correction. ωB97M-V is the main method, and each molecule has the spin that is lowest in it. Open shells are unrestricted, and so is a singlet saddle, pair's complex or molecule with a partly filled d shell, where ωB97X-D3(BJ) finds that lower. Those states were tested for stability only in that functional, from which the others start. The d⁰ molecules of Cr, Ru and Os were tested too, unless a doubt says otherwise, but are taken as open shells only where all four functionals prefer that by 8 kJ/mol or more, since exact exchange favours it. Other singlet molecules are restricted and untested. r²SCAN has no exact exchange, and usually puts barriers too low. Spin–orbit coupling is left out, but for the levels of free O, OH and halogen atoms, which are from separate first-order PBE0 runs in our DFT code.", "thermal_terms": "Ideal gases at 1 bar, of rigid rotors with unscaled harmonic vibrations, each in one conformer. The entropy of modes under about 100 cm⁻¹ is damped by Grimme's formula. All the methods share these terms.", "rates": "Transition-state theory from the free reactants over each saddle, with Eckart's tunnelling. That is in series with their meeting, as hard spheres 5 Å across, and with the products' parting, by detailed balance with such a meeting (or for a single product, with its falling apart at kT/h). They're forward rates, in the limit of high pressure, with any complex in a steady state. An error of 10 kJ/mol changes one eightfold at 300 °C. The shared entropies' error can be tenfold too, and isn't in the spread."}, "known_errors": ["Against measurements on small molecules, ωB97M-V missed three of our five marks. Its reaction enthalpies are off by 7 kJ/mol on average (8%) in 27 cases with no transition metal, which passed, and by 20 (24%) in 14 with one, which missed. Its 16 rates of abstraction are off threefold on average, which passed. Its 12 other rates are off twentyfold, and their changes between like cases by 106%, which missed. The worst are its only two of transition metals: Ti(NMe2)4 with NH3 is ten million times too slow, for no known reason, and Fe(CO)4 with H2, which changes spin, 20,000 times too fast. Its 20 activation energies are off by 7 kJ/mol (42%), which missed. In that order CCSD(T), which lacks that Ti case, is off by 6%, 16%, elevenfold, eightfold and 21%. Four more cases have no calculated rate. Nearly all the rates are of silanes and germanes, and none is of Mo, W, Ru, Rh or Ir, nor of an exchange between centres, a silylation, an addition to an oxo or a transfer of O.", "In 47 random cases with a rate, most of them small, a separate search from other random starts gave one over ten times higher in 1 (2%), by 300,000 times, and over ten times lower in 2.", "DFT refines only the potential's lowest saddle for a stage, unless that fails. "], "molecules": {"Ru(EtCp)(dmpd)": {"spin": "singlet", "reacting_bonds": ["C–H 1.10 Å, order 0.94"], "charges_e": ["Ru +0.34", "C -0.07"], "dipole_D": 1.03, "symmetry_number": 1}, "H": {"spin": "doublet", "dipole_D": 0.0, "symmetry_number": 1}, "Ru(cyclo[C(CHCH3)CHCHCHCH])(dmpd)": {"spin": "doublet", "charges_e": ["Ru +0.34"], "dipole_D": 1.41, "symmetry_number": 1}, "H2": {"spin": "singlet", "reacting_bonds": ["H–H 0.76 Å, order 1.00"], "dipole_D": 0.0, "symmetry_number": 2}}, "reaction_enthalpy_at_298_K_kJ_mol": {"ωB97M-V": -52.1, "PW6B95-D3(BJ)": -63.3, "PBE0-D3(BJ)": -55.2, "r²SCAN-D4": -77.9, "range": "25.8 kJ/mol, 42% of their mean size", "signs": "agree"}, "of_which_zero_point_kJ_mol": -12.0, "reaction_entropy_at_298_K_J_mol_K": 34.1, "ωB97M-V_reaction_free_energy_at_1_bar_kJ_mol": {"100 °C": -64.7, "200 °C": -68.1, "300 °C": -71.6, "400 °C": -75.1}, "paths": [{"whole_spin": "doublet", "tries": 224, "path": "The lowest found. A lower one may exist.", "stages": [{"saddle_between": "the reactants' complex and the products' complex, by descents on the potential, whose saddle is like this one", "imaginary_mode_cm-1": "1326i", "enthalpy_over_the_free_reactants_at_298_K_kJ_mol": {"ωB97M-V": 23.4, "PW6B95-D3(BJ)": 11.9, "PBE0-D3(BJ)": 8.0, "r²SCAN-D4": -8.6, "range": "32.0 kJ/mol, 247% of their mean size", "signs": "differ"}, "of_which_zero_point_kJ_mol": -6.6, "entropy_at_298_K_J_mol_K": -98.9, "parting": ["C–H 1.28 Å, order 0.55"], "forming": ["H–H 1.00 Å, order 0.41"], "charge_on_the_first_reactants_atoms_e": 0.02, "spin_on_them": 0.55, "structure_Å": "Ru 0.00 0.00 0.00; C 1.26 -1.17 -1.28; H 0.73 -1.96 -1.80; H 1.98 -0.63 -1.92; C 1.68 -1.32 0.09; C 3.07 -0.90 0.52; H 3.44 -0.09 -0.11; H 3.08 -0.57 1.57; H 3.76 -1.75 0.42; C 0.75 -1.70 1.10; H 1.12 -1.67 2.13; C -0.67 -1.79 0.95; C -1.28 -1.69 -0.35; H -0.95 -2.31 -1.18; H -2.36 -1.53 -0.33; C -1.52 -1.82 2.20; H -1.75 -2.86 2.48; H -2.48 -1.31 2.03; H -1.01 -1.34 3.05; C 2.43 2.60 2.27; H 2.49 3.59 1.79; H 3.02 1.90 1.67; H 2.89 2.68 3.26; C 0.99 2.14 2.38; H 0.40 2.75 3.08; H 1.04 1.04 3.02; C 0.26 1.91 1.10; C 0.80 2.01 -0.23; H 1.83 2.24 -0.48; C -0.27 1.83 -1.17; H -0.19 1.87 -2.25; C -1.46 1.59 -0.42; H -2.45 1.39 -0.85; C -1.14 1.63 0.97; H -1.84 1.50 1.79; H 1.17 0.21 3.58"}]}], "rates": {"°C": [100, 200, 300, 400], "log10_rate_constant_cm3_per_molecule_and_s": {"ωB97M-V": [-14.3, -13.7, -13.2, -12.8], "PW6B95-D3(BJ)": [-12.8, -12.4, -12.1, -11.9], "PBE0-D3(BJ)": [-12.3, -12.0, -11.8, -11.6], "r²SCAN-D4": [-10.4, -10.4, -10.5, -10.5], "range": [3.9, 3.3, 2.7, 2.3]}, "ωB97M-V_log10_chance_per_collision": [-5.7, -5.1, -4.6, -4.2], "ωB97M-V_limited_at_300_°C_by": "a saddle", "ωB97M-V_tunnelling_factor_at_the_highest_saddle": [3.2, 2.0, 1.6, 1.4]}, "run_times": ["search over shapes, conformers and spins, with the learned potential OrbMol-v2, 2 runs (34 to 35 atoms): 311 to 429 s each on 16 vCPUs (AMD EPYC).", "ωB97X-D3(BJ) relaxations and vibrations, and single points in four functionals, in PySCF, 2 runs (34 to 35 atoms): 7,988 to 9,265 s each on 16 vCPUs (AMD EPYC).", "ωB97X-D3(BJ) relaxations and vibrations, and single points in four functionals, in PySCF, 2 runs (1 to 2 atoms): 3 to 8 s each on 4 vCPUs (AMD EPYC).", "search over shapes, conformers and spins, with the learned potential OrbMol-v2 (2 atoms): 12 s on 4 vCPUs (Intel Xeon).", "search for a reaction's path, with the learned potential OrbMol-v2, 2 runs (36 atoms): 1,458 to 2,260 s each on 16 vCPUs (AMD EPYC).", "ωB97X-D3(BJ) saddle search and vibrations, and single points in four functionals, in PySCF (36 atoms): 7,870 s on 16 vCPUs (AMD EPYC).", "ωB97X-D3(BJ) relaxation of a complex, its vibrations, and single points in four functionals, in PySCF (36 atoms): 10,648 s on 16 vCPUs (Intel Xeon)."]}